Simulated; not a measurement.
{"series": "Reactions with SiH(CH3)3 in the gas: exchange of ligands, by its Si–H, at a precursor's N(CH3)2", "what_changes": "the precursor, which may be a fragment of one or the product of its earlier exchanges, and may never have been made", "about": "These values are gathered from the members' own records, and the series may have further members that aren't given here. A pair of members is compared in the methods that have both. The methods disagree on it if two put it in opposite orders, each by more than any stated margin, and it's otherwise too close to tell if one is within that margin. Signs are counted likewise. A percentage is null where the mean size is within the margin. Agreement between methods doesn't show that they're right.", "quantities": [{"quantity": "the reaction's enthalpy at 298 K, in kJ/mol", "methods_and_checks": ["Single points in def2-TZVPD in PySCF, on ωB97X-D3(BJ) structures (or in a few cases ωB97X-V's) that the learned potential OrbMol-v2 proposed, with harmonic thermal terms. Each is one reaction of free molecules in the gas, which was listed by rule, and the pair may react faster in another way. Against measurements on small molecules, ωB97M-V missed three of our five marks. Its reaction enthalpies are off by 7 kJ/mol on average (8%) in 27 cases with no transition metal, which passed, and by 20 (24%) in 14 with one, which missed. Its 16 rates of abstraction are off threefold on average, which passed. Its 12 other rates are off twentyfold, and their changes between like cases by 106%, which missed. The worst are its only two of transition metals: Ti(NMe2)4 with NH3 is ten million times too slow, for no known reason, and Fe(CO)4 with H2, which changes spin, 20,000 times too fast. Its 20 activation energies are off by 7 kJ/mol (42%), which missed. In that order CCSD(T), which lacks that Ti case, is off by 6%, 16%, elevenfold, eightfold and 21%. Four more cases have no calculated rate. Nearly all the rates are of silanes and germanes, and none is of Mo, W, Ru, Rh or Ir, nor of an exchange between centres, a silylation, an addition to an oxo or a transfer of O."], "members": [{"member": "Hf(N(CH3)2)4 + SiH(CH3)3 → HfH(N(CH3)2)3 + Si(CH3)3(N(CH3)2)", "ωB97M-V": 33.8, "PW6B95-D3(BJ)": 39.5, "PBE0-D3(BJ)": 40.2, "r²SCAN-D4": 40.6}, {"member": "Mo((CH3)3CN)2(N(CH3)2)2 + SiH(CH3)3 → MoH((CH3)3CN)2(N(CH3)2) + Si(CH3)3(N(CH3)2)", "ωB97M-V": -9.9, "PW6B95-D3(BJ)": 2.5, "PBE0-D3(BJ)": 4.2, "r²SCAN-D4": 7.4}, {"member": "Mo(N(CH3)2)4 + SiH(CH3)3 → MoH(N(CH3)2)3 + Si(CH3)3(N(CH3)2) (MoH(N(CH3)2)3 as a triplet)", "note": "Its own record has doubts.", "ωB97M-V": 20.3, "PW6B95-D3(BJ)": 31.4, "PBE0-D3(BJ)": 21.5, "r²SCAN-D4": 18.6}, {"member": "Nb((CH3)3CN)(N(CH3)2)3 + SiH(CH3)3 → NbH((CH3)3CN)(N(CH3)2)2 + Si(CH3)3(N(CH3)2)", "ωB97M-V": 26.0, "PW6B95-D3(BJ)": 36.3, "PBE0-D3(BJ)": 34.1, "r²SCAN-D4": 36.9}, {"member": "SiH3N(CH3)2 + SiH(CH3)3 → SiH4 + Si(CH3)3(N(CH3)2)", "ωB97M-V": -13.6, "PW6B95-D3(BJ)": -10.6, "PBE0-D3(BJ)": -11.5, "r²SCAN-D4": -12.5}, {"member": "Ta((CH3)3CN)(N(CH3)2)3 + SiH(CH3)3 → TaH((CH3)3CN)(N(CH3)2)2 + Si(CH3)3(N(CH3)2)", "ωB97M-V": 30.9, "PW6B95-D3(BJ)": 39.8, "PBE0-D3(BJ)": 36.7, "r²SCAN-D4": 38.9}, {"member": "Ti(N(CH3)2)4 + SiH(CH3)3 → TiH(N(CH3)2)3 + Si(CH3)3(N(CH3)2)", "note": "Its own record has doubts.", "ωB97M-V": 32.6, "PW6B95-D3(BJ)": 40.8, "PBE0-D3(BJ)": 43.6, "r²SCAN-D4": 46.7}], "agreement": {"margin": 4.0, "all methods": {"on_each_member's_sign": {"agree": 6, "disagree": 1}, "on_each_pair's_order": {"agree": 15, "disagree": 0, "too_close_to_tell": 6}}, "PW6B95-D3(BJ) against ωB97M-V": {"on_each_member's_sign": {"agree": 6, "disagree": 0, "too_close_to_tell": 1}, "on_each_pair's_order": {"agree": 15, "disagree": 0, "too_close_to_tell": 6}, "mean_difference": 8.51, "mean_absolute_difference_as_percent_of_the_mean_size": 35.7, "mean_absolute_difference_in_changes_between_members_as_percent_of_their_mean_size": 17.3}, "PBE0-D3(BJ) against ωB97M-V": {"on_each_member's_sign": {"agree": 6, "disagree": 1}, "on_each_pair's_order": {"agree": 16, "disagree": 0, "too_close_to_tell": 5}, "mean_difference": 6.96, "mean_absolute_difference_as_percent_of_the_mean_size": 29.1, "mean_absolute_difference_in_changes_between_members_as_percent_of_their_mean_size": 24.7}, "r²SCAN-D4 against ωB97M-V": {"on_each_member's_sign": {"agree": 6, "disagree": 1}, "on_each_pair's_order": {"agree": 15, "disagree": 0, "too_close_to_tell": 6}, "mean_difference": 8.07, "mean_absolute_difference_as_percent_of_the_mean_size": 35.8, "mean_absolute_difference_in_changes_between_members_as_percent_of_their_mean_size": 36.6}}}, {"quantity": "the enthalpy of the fastest path's highest saddle over the free reactants at 298 K, in kJ/mol", "methods_and_checks": ["Single points in def2-TZVPD in PySCF, on ωB97X-D3(BJ) structures (or in a few cases ωB97X-V's) that the learned potential OrbMol-v2 proposed, with harmonic thermal terms. Each is one reaction of free molecules in the gas, which was listed by rule, and the pair may react faster in another way. Against measurements on small molecules, ωB97M-V missed three of our five marks. Its reaction enthalpies are off by 7 kJ/mol on average (8%) in 27 cases with no transition metal, which passed, and by 20 (24%) in 14 with one, which missed. Its 16 rates of abstraction are off threefold on average, which passed. Its 12 other rates are off twentyfold, and their changes between like cases by 106%, which missed. The worst are its only two of transition metals: Ti(NMe2)4 with NH3 is ten million times too slow, for no known reason, and Fe(CO)4 with H2, which changes spin, 20,000 times too fast. Its 20 activation energies are off by 7 kJ/mol (42%), which missed. In that order CCSD(T), which lacks that Ti case, is off by 6%, 16%, elevenfold, eightfold and 21%. Four more cases have no calculated rate. Nearly all the rates are of silanes and germanes, and none is of Mo, W, Ru, Rh or Ir, nor of an exchange between centres, a silylation, an addition to an oxo or a transfer of O."], "members": [{"member": "Hf(N(CH3)2)4 + SiH(CH3)3 → HfH(N(CH3)2)3 + Si(CH3)3(N(CH3)2)", "ωB97M-V": 36.8, "PW6B95-D3(BJ)": 29.7, "PBE0-D3(BJ)": 40.9, "r²SCAN-D4": 44.7}, {"member": "Mo((CH3)3CN)2(N(CH3)2)2 + SiH(CH3)3 → MoH((CH3)3CN)2(N(CH3)2) + Si(CH3)3(N(CH3)2)", "ωB97M-V": 59.9, "PW6B95-D3(BJ)": 52.8, "PBE0-D3(BJ)": 56.6, "r²SCAN-D4": 61.3}, {"member": "Mo(N(CH3)2)4 + SiH(CH3)3 → MoH(N(CH3)2)3 + Si(CH3)3(N(CH3)2) (MoH(N(CH3)2)3 as a triplet)", "note": "Its own record has doubts.", "ωB97M-V": 36.1, "PW6B95-D3(BJ)": 39.7, "PBE0-D3(BJ)": 47.7, "r²SCAN-D4": 42.2}, {"member": "SiH3N(CH3)2 + SiH(CH3)3 → SiH4 + Si(CH3)3(N(CH3)2)", "ωB97M-V": 111.5, "PW6B95-D3(BJ)": 108.6, "PBE0-D3(BJ)": 103.7, "r²SCAN-D4": 106.4}, {"member": "Ta((CH3)3CN)(N(CH3)2)3 + SiH(CH3)3 → TaH((CH3)3CN)(N(CH3)2)2 + Si(CH3)3(N(CH3)2)", "ωB97M-V": 43.0, "PW6B95-D3(BJ)": 40.8, "PBE0-D3(BJ)": 41.4, "r²SCAN-D4": 46.3}, {"member": "Ti(N(CH3)2)4 + SiH(CH3)3 → TiH(N(CH3)2)3 + Si(CH3)3(N(CH3)2)", "note": "Its own record has doubts.", "ωB97M-V": 65.5, "PW6B95-D3(BJ)": 58.9, "PBE0-D3(BJ)": 63.0, "r²SCAN-D4": 68.0}], "agreement": {"margin": 4.0, "all methods": {"on_each_member's_sign": {"agree": 6, "disagree": 0}, "on_each_pair's_order": {"agree": 12, "disagree": 1, "too_close_to_tell": 2}}, "PW6B95-D3(BJ) against ωB97M-V": {"on_each_member's_sign": {"agree": 6, "disagree": 0}, "on_each_pair's_order": {"agree": 13, "disagree": 0, "too_close_to_tell": 2}, "mean_difference": -3.72, "mean_absolute_difference_as_percent_of_the_mean_size": 8.4, "mean_absolute_difference_in_changes_between_members_as_percent_of_their_mean_size": 15.0}, "PBE0-D3(BJ) against ωB97M-V": {"on_each_member's_sign": {"agree": 6, "disagree": 0}, "on_each_pair's_order": {"agree": 12, "disagree": 1, "too_close_to_tell": 2}, "mean_difference": 0.0833, "mean_absolute_difference_as_percent_of_the_mean_size": 8.8, "mean_absolute_difference_in_changes_between_members_as_percent_of_their_mean_size": 25.0}, "r²SCAN-D4 against ωB97M-V": {"on_each_member's_sign": {"agree": 6, "disagree": 0}, "on_each_pair's_order": {"agree": 13, "disagree": 0, "too_close_to_tell": 2}, "mean_difference": 2.68, "mean_absolute_difference_as_percent_of_the_mean_size": 7.5, "mean_absolute_difference_in_changes_between_members_as_percent_of_their_mean_size": 16.6}}}]}